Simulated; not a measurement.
{"property": "ideal shear strength", "host": "GaN", "host_structure": "wurtzite", "load": "shear on (1 0 -1 0) along [-1 2 -1 0]", "guest": "Sc on 1 of 8 Ga sites", "cell": "Ga7ScN8", "series": ["The ideal strength of wurtzite GaN in shear on (1 0 -1 0) along [-1 2 -1 0], with a guest on 1 of 8 Ga sites", "The ideal strength of wurtzite GaN in shear on (1 0 -1 0) along [-1 2 -1 0], by its share of Sc on Ga sites"], "definition": "The crystal's (1 0 -1 0) planes, whose normal is z, are sheared evenly towards [-1 2 -1 0], which is x, with its atoms and the other five stresses relaxed. The guests form an ordered, neutral superlattice, whether or not so much would dissolve. Its planes of guests can set the peak, so a random solution's strength may be quite different. The ideal strength is the first peak of the true stress against the engineering strain, along a path that keeps the cell's periodicity and the symmetry that the load leaves. It is an upper bound for a crystal with no defects, and real ones usually fail far below it.", "method": "r²SCAN, PBEsol and RPBE each relaxed the crystal and followed its own path, in VASP 6.6.1 (a patched build), in a cell of 16 atoms with 576 k-points and Gaussian smearing of 0.1 eV. All values are from plane waves to 600 eV and the PAW datasets Ga_h, Sc_sv_GW and N_GW_new. Stresses were corrected for the basis's Pulay stress. An optimiser of ours relaxed whatever the load's symmetry leaves free, until what was left should change the stress by about 1% or 0.02 GPa, though a point, even the peak, can be some 6% high where the crystal is about to give way. The highest point was then nudged, within that symmetry, and relaxed again more tightly. A fall of under 2% or 0.1 GPa isn't counted as a peak. The peak is the highest calculated point, so its strain can be off by half a step, and its stress can be about 2% low. HSE06 is a single point at r²SCAN's peak, on 18 k-points. Its stress is the slope of its energy along that path, with r²SCAN's change to the finer mesh added, so it only estimates its own peak. The runs had no spin. With no load, the cell was also relaxed from a shake, which found nothing over 0.015 eV lower. It was then relaxed with each unlike bond of the guest pulled open by 1 Å, which found nothing over 0.01 eV lower. The pure host's path, on its own usual k-mesh, was tested near its highest stress, and further back if it was unstable there. The test took the phonons by finite displacements (Phonopy), at the 8 wavevectors of a supercell of 32 atoms with 64 k-points, and long waves in every direction from the elastic constants under that stress. It misses instabilities at other wavevectors, and any that has healed by that strain. Wavevectors are in the conventional cell's reciprocal vectors. Gaps are those on the k-mesh. There is no spin–orbit coupling, zero-point motion or temperature.", "known_errors": "Values of this sort haven't been checked against measurements. In a sample of cases, a finer k-mesh with less smearing moved most peaks by under 1%, but several metals' by up to 7%. Where a curve pauses, the mesh can also decide whether that pause counts as the first peak, and so change the value severalfold. Single points in a second code, our DFT code, on the same structures gave most peak stresses within 2%, and all over 1 GPa within 6%. Where PBEsol's peak was estimated in the same way as HSE06's, as a test, it missed that functional's own by 1% at the median, but by over 10% in a few cases. ", "peak_stress_GPa": {"r2SCAN": 13.8, "PBEsol": 12.7, "RPBE": 12.9, "HSE06": 14.1}, "agreement": "The methods span 1.4 GPa, or 10% of their mean size.", "strain_at_the_peak_percent": {"r2SCAN": 24.5, "PBEsol": 22.6, "RPBE": 22.7}, "how_the_path_ends": {"r2SCAN, PBEsol and RPBE": "The stress passes through a smooth peak."}, "earlier_instability": "Whether a distortion that the path forbids sets in earlier wasn't tested. In r²SCAN, in the pure host, no tested phonon or long wave is clearly unstable at a strain of 24.5%, where the stress is 98% of its highest.", "pure_host_peak_stress_on_the_same_k_points_GPa": {"r2SCAN": 20.7, "PBEsol": 19.2, "RPBE": 18.6}, "change_from_the_pure_host_percent": {"r2SCAN": -33.2, "PBEsol": -33.6, "RPBE": -30.4}, "agreement_on_the_change": "The methods agree on the sign. They span 3.2 percentage points, or 10% of their mean size.", "unstrained_crystal": {"space_group": "P3m1 (156)", "conventional_cell_to_which_the_indices_refer_as_a_mean_over_the_supercell": {"r2SCAN": {"a_ang": 3.229, "c_ang": 5.217, "gamma": 120.0}, "PBEsol": {"a_ang": 3.225, "c_ang": 5.212, "gamma": 120.0}, "RPBE": {"a_ang": 3.285, "c_ang": 5.311, "gamma": 120.0}}, "volume_that_the_guest_adds_good_to_about_1_r2SCAN_ang3": 5.7, "structure_r2SCAN": {"cell_ang": [[0.0, 5.217, 0.0], [-3.229, 0.0, 5.593], [6.458, 0.0, 0.0]], "atoms_ang": ["Ga -0.024 2.614 1.878", "N 1.615 2.086 0.932", "N -0.072 4.557 1.906", "Ga 4.844 -0.008 0.939", "Ga 3.253 2.614 1.878", "N 4.844 1.958 0.927", "N 3.301 4.557 1.906", "Ga -0.006 -0.008 3.725", "Ga -1.615 2.614 4.633", "N 0.005 1.958 3.732", "N -1.615 4.557 4.578", "Ga 3.235 -0.008 3.725", "Ga 1.615 2.600 4.661", "N 3.224 1.958 3.732", "N 1.615 4.572 4.661", "Sc 1.615 -0.020 0.932"]}}, "path_r2SCAN": {"columns": ["strain_percent", "stress_GPa", "energy_meV_per_atom", "volume_change_percent", "strain_along_z_percent", "the_Ga–N_bond_that_stretches_most_ang", "gap_eV"], "rows": ["0.0 | 0.0 | 0.0 | 0.0 | 0.0 | 1.977 | 2.58", "1.4 | 1.33 | 0.7 | 0.0 | 0.0 | 1.98 | 2.53", "3.5 | 3.29 | 4.2 | 0.0 | 0.1 | 1.985 | 2.46", "7.0 | 6.38 | 16.8 | -0.1 | 0.4 | 1.994 | 2.32", "10.5 | 9.11 | 36.9 | -0.4 | 0.9 | 2.006 | 2.18", "14.0 | 11.3 | 63.5 | -0.7 | 1.5 | 2.019 | 2.04", "17.5 | 12.9 | 95.2 | -1.2 | 2.1 | 2.036 | 1.91", "21.0 | 13.7 | 130.0 | -1.9 | 2.7 | 2.06 | 1.81", "24.5 | 13.8 | 165.9 | -2.8 | 3.3 | 2.097 | 1.73", "26.2 | 13.7 | 183.7 | -3.2 | 3.6 | 2.116 | 1.7", "28.0 | 13.2 | 201.2 | -3.6 | 3.8 | 2.139 | 1.69"]}, "path_PBEsol_strain_percent_and_stress_GPa": "0.0 0.0; 1.4 1.24; 3.5 3.09; 7.0 5.99; 10.5 8.55; 14.0 10.6; 17.5 12.1; 21.0 12.7; 22.6 12.7; 24.5 12.7; 28.0 11.6", "path_RPBE_strain_percent_and_stress_GPa": "0.0 0.0; 1.4 1.19; 3.5 2.98; 7.0 5.8; 10.5 8.32; 14.0 10.4; 17.5 12.0; 21.0 12.9; 22.7 12.9; 24.5 12.9; 26.2 12.6; 28.0 12.0", "at_the_highest_stress_r2SCAN": {"space_group": "P1 (1)", "stresses_xx_yy_zz_yz_xz_xy_GPa_tension_positive": [0.0, 0.0, 0.01, -0.01, 13.8, -0.01], "bonds_in_the_cell_with_their_lengths_unstrained_and_here_ang": ["1 Ga–N: 1.98 to 2.10", "1 Ga–N: 1.98 to 2.09", "1 Ga–N: 1.96 to 2.06", "1 Ga–N: 1.96 to 2.05", "2 Ga–N: 1.97 to 2.05", "1 Sc–N: 2.05 to 2.12", "1 Sc–N: 2.05 to 2.11", "16 more sets", "2 Ga–N: 1.97 to 1.93", "1 Ga–N: 1.96 to 1.92", "1 Ga–N: 1.97 to 1.92"], "structure": {"cell_ang": [[-0.023, 5.143, 0.0], [-1.713, 0.021, 5.777], [6.166, 0.0, 0.0]], "atoms_ang": ["Ga 0.474 2.582 1.897", "N 1.971 2.053 0.818", "N 0.407 4.521 1.930", "Ga 4.970 0.006 1.046", "Ga 3.551 2.576 2.033", "N 4.998 1.949 0.928", "N 3.512 4.500 2.159", "Ga 0.872 0.016 3.714", "Ga -0.514 2.586 4.761", "N 0.985 1.959 3.723", "N -0.651 4.511 4.753", "Ga 3.926 -0.009 3.918", "Ga 2.542 2.587 4.903", "N 4.009 1.934 3.845", "N 2.369 4.546 5.021", "Sc 2.043 -0.069 0.768"]}}, "gaps_there_on_HSE06's_mesh_eV": {"HSE06": 2.52, "r2SCAN": 1.73}, "run_times": ["r²SCAN relaxation of the crystal, in VASP, 2 runs (4 atoms): 76 to 266 s each on 16 vCPUs (AMD EPYC).", "r²SCAN relaxations of the crystal with its guest, in VASP (16 atoms): 1,785 s on 32 vCPUs (AMD EPYC).", "r²SCAN relaxation of the crystal, in VASP, 2 runs (16 atoms): 2,119 to 4,158 s each on 32 vCPUs (AMD EPYC, Intel Xeon).", "r²SCAN relaxations along the path, in VASP, 11 runs (16 atoms): 1,665 to 3,392 s each on 32 vCPUs (AMD EPYC, Intel Xeon).", "r²SCAN relaxations along the path, in VASP, 5 runs (4 atoms): 1,262 to 1,467 s each on 16 vCPUs (AMD EPYC).", "r²SCAN phonons and stiffness of the unstrained crystal, in VASP (32 atoms): 2,977 s on 32 vCPUs (AMD EPYC).", "r²SCAN phonons and stiffness of the strained crystal, in VASP (32 atoms): 3,511 s on 32 vCPUs (Intel Xeon).", "HSE06 single point at the peak, in VASP (16 atoms): 2,597 s on 32 vCPUs (AMD EPYC).", "r²SCAN single point at the peak, in VASP (16 atoms): 114 s on 32 vCPUs (AMD EPYC).", "PBEsol relaxation of the crystal, in VASP (16 atoms): 357 s on 32 vCPUs (AMD EPYC).", "PBEsol relaxations along the path, in VASP, 5 runs (16 atoms): 1,030 to 1,962 s each on 32 vCPUs (AMD EPYC, Intel Xeon).", "PBEsol relaxation of the crystal, in VASP (4 atoms): 56 s on 16 vCPUs (Intel Xeon).", "PBEsol relaxations along the path, in VASP (4 atoms): 1,203 s on 16 vCPUs (AMD EPYC).", "RPBE relaxation of the crystal, in VASP (16 atoms): 525 s on 32 vCPUs (AMD EPYC).", "RPBE relaxations along the path, in VASP, 5 runs (16 atoms): 1,284 to 2,243 s each on 32 vCPUs (AMD EPYC).", "RPBE relaxation of the crystal, in VASP (4 atoms): 56 s on 16 vCPUs (AMD EPYC).", "RPBE relaxations along the path, in VASP (4 atoms): 1,207 s on 16 vCPUs (Intel Xeon)."]}